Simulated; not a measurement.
{"material": "amorphous Si₇₁La₂₉ oxynitride with 28% N", "family": "silicate, aluminate and oxynitride glasses", "design": {"Al": 0, "Mg": 0, "Sr": 0, "La": 29, "Y": 0, "Sc": 0, "Ta": 0, "Ti": 0, "nitrogen": 28}, "nominal_atomic_percent": {"Si": 27.02, "La": 11.04, "O": 44.59, "N": 17.34}, "method": "One small cell of this glass, which a learned potential quenched from the melt. r²SCAN in the DFT code relaxed the atoms without spin, in a cell whose volume the potential had set, and HSE06 was run on the result. A gap lies between a cell's highest filled and lowest empty levels at Γ, so tail and defect states count. The formation energy is from the elements' crystals and O₂ and N₂ molecules, with no correction. The quench is many orders of magnitude faster than any real melt's, and the glass has no hydrogen or pores, so a deposited film may be denser or lighter. This composition may crystallise, unmix or lose nitrogen when it is really melted.", "check_against_measurements": "None of these values has been checked against measurements.", "atoms_in_the_cell": {"La": 9, "N": 13, "O": 36, "Si": 21}, "shows_crystalline_order": false, "formation_energy_ev_per_atom": -2.628, "r2scan_gap_ev": 3.761, "hse06_gap_ev": 4.969, "relaxation": {"converged": true, "steps": 9, "energy_change_ev": -0.137, "largest_force_left_ev_per_angstrom": 0.037}, "structure_from_the_learned_potential": {"cubic_cell_side_angstrom": 10.311, "positions_angstrom": {"La": [[5.106, 7.952, 3.441], [0.496, 2.89, 6.751], [5.662, 4.284, 0.639], [6.586, 6.376, 6.546], [1.521, 3.079, 2.41], [1.441, 7.258, 5.029], [6.417, 0.949, 6.644], [0.006, 9.726, 1.947], [3.719, 0.936, 9.418]], "N": [[1.325, 5.358, 7.266], [9.058, 5.203, 6.182], [2.5, 6.801, 9.51], [4.69, 2.703, 6.514], [3.4, 3.763, 4.051], [4.339, 1.115, 4.071], [6.059, 0.113, 9.342], [6.645, 8.358, 0.397], [6.474, 4.253, 8.139], [5.177, 7.731, 8.21], [9.293, 4.615, 8.762], [7.806, 5.749, 0.533], [0.07, 1.244, 0.315]], "O": [[4.081, 2.072, 1.413], [7.374, 7.475, 4.413], [9.934, 8.567, 4.147], [9.828, 9.987, 8.246], [5.737, 0.04, 2.007], [8.963, 1.889, 2.538], [2.893, 7.573, 6.968], [5.192, 8.433, 5.666], [3.857, 9.163, 0.357], [4.301, 3.209, 9.21], [1.714, 0.735, 2.959], [2.315, 1.621, 5.369], [5.307, 5.641, 4.936], [8.439, 2.33, 7.449], [4.04, 10.097, 7.327], [7.605, 8.593, 8.015], [3.189, 6.52, 3.861], [9.853, 7.332, 7.683], [5.034, 5.55, 2.412], [7.794, 2.771, 10.046], [8.567, 7.909, 2.141], [1.847, 7.673, 1.381], [9.214, 8.186, 10.094], [1.488, 1.426, 8.304], [8.004, 3.926, 3.963], [1.51, 9.515, 9.788], [6.347, 2.513, 2.6], [2.433, 4.851, 1.262], [8.08, 0.454, 0.891], [9.614, 6.045, 3.686], [4.009, 5.247, 7.6], [7.495, 1.351, 4.714], [2.682, 9.186, 4.52], [0.191, 5.942, 0.481], [9.651, 3.62, 1.041], [0.267, 3.694, 4.477]], "Si": [[9.259, 4.954, 0.165], [5.045, 1.46, 2.546], [6.635, 10.1, 0.616], [2.564, 8.341, 10.31], [9.291, 4.696, 4.609], [4.21, 5.205, 3.82], [9.161, 8.541, 8.509], [3.798, 2.514, 5.094], [9.977, 5.671, 7.524], [6.198, 8.71, 9.039], [7.739, 2.378, 3.522], [4.85, 3.823, 7.791], [2.682, 6.168, 7.907], [2.716, 0.437, 4.221], [8.01, 7.395, 0.676], [0.57, 0.481, 9.236], [7.947, 3.495, 8.48], [8.799, 7.488, 3.708], [4.289, 8.534, 7.026], [8.938, 2.024, 0.795], [1.765, 6.138, 0.626]]}}, "structure_relaxed_by_dft": {"cubic_cell_side_angstrom": 10.311, "positions_angstrom": {"La": [[5.088, 8.008, 3.501], [0.488, 2.869, 6.723], [5.631, 4.266, 0.662], [6.617, 6.374, 6.585], [1.534, 3.112, 2.434], [1.432, 7.23, 5.041], [6.385, 0.891, 6.633], [0.052, 9.663, 1.876], [3.701, 0.945, 9.433]], "N": [[1.335, 5.36, 7.276], [9.085, 5.216, 6.169], [2.542, 6.806, 9.496], [4.68, 2.658, 6.519], [3.435, 3.766, 4.052], [4.329, 1.11, 4.056], [6.035, 0.116, 9.339], [6.645, 8.368, 0.402], [6.49, 4.216, 8.095], [5.173, 7.734, 8.219], [9.284, 4.589, 8.744], [7.831, 5.75, 0.542], [0.067, 1.227, 0.306]], "O": [[4.117, 2.112, 1.403], [7.401, 7.52, 4.48], [9.962, 8.567, 4.125], [9.823, 9.941, 8.26], [5.735, 0.053, 2.0], [8.925, 1.934, 2.527], [2.928, 7.534, 6.924], [5.221, 8.548, 5.701], [3.857, 9.164, 0.396], [4.316, 3.208, 9.217], [1.723, 0.717, 2.918], [2.303, 1.624, 5.32], [5.269, 5.722, 4.959], [8.471, 2.301, 7.45], [3.967, 10.087, 7.368], [7.601, 8.544, 8.074], [3.147, 6.512, 3.825], [9.841, 7.299, 7.724], [5.041, 5.572, 2.432], [7.785, 2.763, 10.042], [8.526, 7.955, 2.168], [1.826, 7.665, 1.349], [9.219, 8.176, 10.138], [1.447, 1.424, 8.281], [7.983, 3.939, 4.007], [1.526, 9.529, 9.803], [6.324, 2.537, 2.634], [2.453, 4.86, 1.243], [8.076, 0.464, 0.871], [9.588, 6.067, 3.673], [4.022, 5.207, 7.597], [7.498, 1.364, 4.724], [2.695, 9.173, 4.499], [0.205, 5.943, 0.4], [9.686, 3.624, 1.013], [0.269, 3.737, 4.434]], "Si": [[9.271, 4.948, 0.141], [5.051, 1.464, 2.54], [6.634, 10.109, 0.611], [2.587, 8.341, 10.31], [9.286, 4.719, 4.594], [4.211, 5.228, 3.827], [9.153, 8.502, 8.549], [3.799, 2.504, 5.089], [9.98, 5.647, 7.526], [6.182, 8.71, 9.062], [7.723, 2.402, 3.54], [4.867, 3.79, 7.789], [2.715, 6.151, 7.895], [2.704, 0.425, 4.19], [7.994, 7.392, 0.71], [0.56, 0.467, 9.218], [7.948, 3.46, 8.469], [8.79, 7.519, 3.722], [4.284, 8.547, 7.051], [8.939, 2.029, 0.792], [1.777, 6.134, 0.591]]}}, "run_times": ["a learned potential's quench at 7 K/ps in LAMMPS, 4 melts to a run, 4 runs (399 to 402 atoms): 2,956 to 4,555 s each on 4 vCPUs (AMD EPYC, Intel Xeon).", "a learned potential's quench of 6 small cells in LAMMPS (79 atoms): 236 s on 4 vCPUs (AMD EPYC).", "r²SCAN relaxation, 6 runs (79 to 84 atoms): 36 to 100 s each on 16 vCPUs (AMD EPYC, Intel Xeon).", "r²SCAN single point, 6 runs (79 to 84 atoms): 7 to 16 s each on 16 vCPUs (AMD EPYC).", "HSE06 single point, 6 runs (79 to 84 atoms): 17 to 37 s each on 16 vCPUs (AMD EPYC, Intel Xeon)."]}